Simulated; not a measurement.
{"reaction": "Hf(CH3)2Cp2 + Si(NH2)4 → Hf(CH3)(NH2)Cp2 + Si(CH3)(NH2)3", "site": "Si(NH2)4 stands for an amino group. The surface is silicon nitride.", "what": "Exchange. It breaks Hf–C and Si–N, and makes Hf–N and Si–C.", "abbreviations": {"Cp": "cyclopentadienyl, C5H5"}, "about": "In area-selective deposition, unwanted growth often starts at a few sites or flaws of the surface that should stay bare. This is one first reaction at such a site, of a precursor, a fragment of one, an inhibitor, a co-reactant or a by-product. The second reactant is a small molecule that stands for one site of a surface, and its other groups only cap the bonds that would go on into the solid. It's free in the gas, so it lacks the solid's stiffness, crowding and neighbouring sites, and a cap that bends round and binds can set a value or a trend. Each molecule is taken as a monomer, though some dimerise, as many of Al's do. The entropies and rates are those of two free molecules, so they don't give a chance of sticking to a surface. The reaction was listed by rule, so the same pair may react faster in another way, and its molecules may never have been made. A complex may be held by a cap, and needn't be the lowest. Formulas show which atoms were joined at the start, and no multiple bonds.", "method": {"program": "PySCF 2.15.1, in Gaussian basis sets with density fitting. Elements beyond Kr have scalar-relativistic core potentials, and lighter ones no relativity.", "search": "The learned potential OrbMol-v2 searched each molecule's shapes, conformers and spins. It sought the path from random guesses with the bonds half made, and by drawing the free molecules together, and followed each saddle down on both sides. Isomers of one complex are taken to interconvert freely.", "structures": "The lowest few forms of each molecule and the lowest path's saddles were relaxed in ωB97X-D3(BJ), in def2-TZVP with def2-SVP on C and H. So were that path's intermediates, and the reactants' complex and the deepest one where the potential binds them by over 34 kJ/mol, in one whole spin. That functional also gave the harmonic vibrations (by finite differences), the dipoles, the Mayer bond orders and the Hirshfeld charges, whose free atoms are spherical, spin-restricted Hartree–Fock ones.", "energies": "Single points on those structures in def2-TZVPD, with no counterpoise correction. ωB97M-V is the main method, and each molecule has the spin that is lowest in it. Open shells are unrestricted, and so is a singlet saddle, pair's complex or molecule with a partly filled d shell, where ωB97X-D3(BJ) finds that lower. Those states were tested for stability only in that functional, from which the others start. The d⁰ molecules of Cr, Ru and Os were tested too, unless a doubt says otherwise, but are taken as open shells only where all four functionals prefer that by 8 kJ/mol or more, since exact exchange favours it. Other singlet molecules are restricted and untested. r²SCAN has no exact exchange, and usually puts barriers too low. Spin–orbit coupling is left out, but for the levels of free O, OH and halogen atoms, which are from separate first-order PBE0 runs in our DFT code.", "thermal_terms": "Ideal gases at 1 bar, of rigid rotors with unscaled harmonic vibrations, each in one conformer. The entropy of modes under about 100 cm⁻¹ is damped by Grimme's formula. All the methods share these terms.", "rates": "Transition-state theory from the free reactants over each saddle, with Eckart's tunnelling. That is in series with their meeting, as hard spheres 5 Å across, and with the products' parting, by detailed balance with such a meeting (or for a single product, with its falling apart at kT/h). They're forward rates, in the limit of high pressure, with any complex in a steady state. An error of 10 kJ/mol changes one eightfold at 300 °C. The shared entropies' error can be tenfold too, and isn't in the spread."}, "known_errors": ["Against measurements on small molecules, ωB97M-V missed three of our five marks. Its reaction enthalpies are off by 7 kJ/mol on average (8%) in 27 cases with no transition metal, which passed, and by 20 (24%) in 14 with one, which missed. Its 16 rates of abstraction are off threefold on average, which passed. Its 12 other rates are off twentyfold, and their changes between like cases by 106%, which missed. The worst are its only two of transition metals: Ti(NMe2)4 with NH3 is ten million times too slow, for no known reason, and Fe(CO)4 with H2, which changes spin, 20,000 times too fast. Its 20 activation energies are off by 7 kJ/mol (42%), which missed. In that order CCSD(T), which lacks that Ti case, is off by 6%, 16%, elevenfold, eightfold and 21%. Four more cases have no calculated rate. Nearly all the rates are of silanes and germanes, and none is of Mo, W, Ru, Rh or Ir, nor of an exchange between centres, a silylation, an addition to an oxo or a transfer of O.", "In 47 random cases with a rate, most of them small, a separate search from other random starts gave one over ten times higher in 1 (2%), by 300,000 times, and over ten times lower in 2.", "DFT refines only the potential's lowest saddle for a stage, unless that fails. ", "No site's model was checked against a measurement on a surface. So a small difference between two sites may be chance."], "molecules": {"Hf(CH3)2Cp2": {"spin": "singlet", "reacting_bonds": ["Hf–C 2.25 Å, order 1.07"], "charges_e": ["Hf +0.53"], "dipole_D": 1.9, "symmetry_number": 2}, "Si(NH2)4": {"spin": "singlet", "reacting_bonds": ["Si–N 1.72 Å, order 1.18"], "charges_e": ["Si +0.46"], "dipole_D": 0.01, "symmetry_number": 4}, "Hf(CH3)(NH2)Cp2": {"spin": "singlet", "reacting_bonds": ["Hf–N 2.06 Å, order 1.18"], "charges_e": ["Hf +0.53"], "dipole_D": 1.61, "symmetry_number": 1}, "Si(CH3)(NH2)3": {"spin": "singlet", "reacting_bonds": ["Si–C 1.87 Å, order 1.12"], "charges_e": ["Si +0.45"], "dipole_D": 0.77, "symmetry_number": 1}}, "reaction_enthalpy_at_298_K_kJ_mol": {"ωB97M-V": -32.9, "PW6B95-D3(BJ)": -35.2, "PBE0-D3(BJ)": -35.7, "r²SCAN-D4": -37.0, "range": "4.1 kJ/mol, 12% of their mean size", "signs": "agree"}, "of_which_zero_point_kJ_mol": 0.7, "reaction_entropy_at_298_K_J_mol_K": 20.4, "ωB97M-V_reaction_free_energy_at_1_bar_kJ_mol": {"100 °C": -40.5, "200 °C": -42.5, "300 °C": -44.5, "400 °C": -46.4}, "paths": [{"whole_spin": "singlet", "tries": 224, "path": "The lowest found. A lower one may exist.", "stages": [{"imaginary_mode_cm-1": "194i", "enthalpy_over_the_free_reactants_at_298_K_kJ_mol": {"ωB97M-V": 84.2, "PW6B95-D3(BJ)": 64.0, "PBE0-D3(BJ)": 88.7, "r²SCAN-D4": 94.4, "range": "30.4 kJ/mol, 37% of their mean size", "signs": "agree"}, "of_which_zero_point_kJ_mol": 18.5, "entropy_at_298_K_J_mol_K": -216.6, "parting": ["Hf–C 2.55 Å, order 0.64", "Si–N 1.78 Å, order 0.98"], "forming": ["Hf–N 2.37 Å, order 0.51", "Si–C 2.47 Å, order 0.30"], "other_bonds_between_the_two": ["Hf–N 2.66 Å, order 0.30", "Hf–Si 3.05 Å, order 0.15"], "charge_on_the_first_reactants_atoms_e": -0.17, "structure_Å": "Hf 0.00 0.00 0.00; C -0.72 -1.02 2.22; H -0.30 -0.67 3.17; H -1.11 -2.04 2.40; H -1.64 -0.44 2.07; C -2.16 -0.61 -0.50; H -2.62 0.14 -1.18; H -2.22 -1.57 -1.04; H -2.83 -0.68 0.37; C -0.14 0.10 -2.67; H -1.10 0.33 -3.13; C 0.30 -1.20 -2.29; H -0.28 -2.11 -2.41; C 1.58 -1.07 -1.72; H 2.19 -1.88 -1.31; C 1.93 0.31 -1.73; H 2.86 0.74 -1.38; C 0.88 1.01 -2.38; H 0.85 2.08 -2.56; C -0.55 1.80 1.90; H -0.81 1.47 2.91; C 0.74 2.10 1.44; H 1.66 2.08 2.02; C 0.64 2.51 0.09; H 1.47 2.84 -0.53; C -0.72 2.41 -0.29; H -1.14 2.65 -1.27; C -1.46 1.97 0.84; H -2.53 1.80 0.87; N 0.05 -2.65 0.23; H 0.33 -3.23 -0.55; H -0.92 -2.76 0.46; Si 1.22 -2.37 1.49; N 2.56 -3.28 0.80; H 3.47 -3.18 1.23; H 2.41 -4.25 0.58; N 1.87 -0.73 1.26; H 2.78 -0.68 0.82; H 1.87 -0.19 2.12; N 1.12 -2.94 3.09; H 1.71 -3.70 3.38; H 0.41 -2.69 3.76"}]}], "rates": {"°C": [100, 200, 300, 400], "log10_rate_constant_cm3_per_molecule_and_s": {"ωB97M-V": [-29.5, -26.9, -25.1, -23.9], "PW6B95-D3(BJ)": [-26.7, -24.7, -23.3, -22.3], "PBE0-D3(BJ)": [-30.2, -27.4, -25.6, -24.3], "r²SCAN-D4": [-30.9, -28.0, -26.1, -24.7], "range": [4.2, 3.3, 2.8, 2.4]}, "ωB97M-V_log10_chance_per_collision": [-19.9, -17.4, -15.7, -14.5], "ωB97M-V_limited_at_300_°C_by": "a saddle", "ωB97M-V_tunnelling_factor_at_the_highest_saddle": [1.0, 1.0, 1.0, 1.0]}, "doubts": ["Some of these results are doubtful; see the notes after them."], "notes_on_the_results": {"doubts": ["The highest saddle is also held by another of the model's groups (Hf–N 2.66 Å, order 0.30). Unless that is a neighbouring group of the site itself, a surface may not offer it, so the saddle may lie too low."]}, "run_times": ["search over shapes, conformers and spins, with the learned potential OrbMol-v2, 2 runs (28 to 29 atoms): 193 to 213 s each on 16 vCPUs (AMD EPYC).", "ωB97X-D3(BJ) relaxations and vibrations, and single points in four functionals, in PySCF, 3 runs (13 to 29 atoms): 249 to 4,411 s each on 8 vCPUs (AMD EPYC).", "search over shapes, conformers and spins, with the learned potential OrbMol-v2, 2 runs (13 to 14 atoms): 44 to 54 s each on 4 vCPUs (AMD EPYC).", "ωB97X-D3(BJ) relaxations and vibrations, and single points in four functionals, in PySCF (28 atoms): 3,630 s on 16 vCPUs (AMD EPYC).", "search for a reaction's path, with the learned potential OrbMol-v2, 2 runs (42 atoms): 3,279 to 3,614 s each on 16 vCPUs (AMD EPYC).", "ωB97X-D3(BJ) saddle search and vibrations, and single points in four functionals, in PySCF (42 atoms): 7,236 s on 32 vCPUs (AMD EPYC)."]}